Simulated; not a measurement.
{"material": "P-4m2 Ga₂AsP(100) [zincblende (110)] on Cm ScAl₃N₄(010) [wurtzite (11-20)]", "family": "junctions of semiconductors and insulators", "design": {"substrate": "ScAl3N4", "film": "Ga2AsP", "fit": 1}, "method": "One abrupt interface between two stoichiometric slabs in vacuum, at 0 K, with the film strained to the substrate. Indices are on the axes of each space group's standard setting. Each crystal was relaxed beforehand in r²SCAN+rVV10 in VASP. The learned potential PET-MAD ranked its faces and endings, and with D3 chose the arrangement, and but for magnetic metals and some other magnets set the film's thinning and inner displacements and each slab's far face, which DFT holds as they are. r²SCAN+rVV10 in our DFT code (PAW, 480 eV, dipole correction) relaxed up to 6 Å on each side of the interface, and the same atoms of each slab alone, for up to three pairs of endings. The values are those of the pair with the highest work of separation less the cost of its two cuts, which is the potential's less what the bare slabs gain in DFT. Band edges are those of the unstrained bulk crystals in HSE06, plus any spin–orbit shift from r²SCAN in VASP, lined up by the atoms' potentials in each slab's middle, and followed to the interface along any field there.", "check_against_measurements": {"summary": "The valence offsets were compared with published measurements on 103 pairs, whatever face was measured, and the conduction offsets on 40, many of them derived from measured gaps. They were 0.91 and 0.93 eV off (root mean square). Half of the valence offsets were within 0.38 eV, but 19 missed by over 1 eV, and the worst by 3.9 eV. Sorted afterwards, those with a face that is said to be made neutral by a partly filled plane, or with a warning of a field, did no better than predicting no change, and those with a gap of over 6 eV were about 1.2 eV off. The work and the dipole are unchecked. About a fifth of the library was added after this comparison: most of its magnets, ordered alloys and semimetals, every crystal of over 24 atoms, and those with Pr, Nd or a noble gas.", "properties": {"valence offset": {"bar": "missed, with a mean error in a change of 0.92 eV, against a bar of 0.35 and 1.76 for predicting no change", "least_change_taken_as_resolved": "0.95 eV"}, "conduction offset": {"bar": "missed, with a mean error in a change of 0.70 eV, against a bar of 0.35 and 1.42 for predicting no change", "least_change_taken_as_resolved": "0.95 eV"}}}, "known_limit": "Our DFT code often warns that a k-mesh, which is shifted off Γ, lacks the crystal's symmetry. For 107 bulk crystals with that warning, the HSE06 gaps were within 0.1 eV of VASP's. Its effect on the slabs is untested.", "warnings": ["Under this face, Ga₂AsP's ordered cell has planes with unlike shares of As and P, where a random alloy's are alike. So its bare levels and the values belong to this ordering and ending, and needn't be the alloy's.", "ScAl₃N₄ is a small ordered cell, which stands for a crystal whose mixed atoms are usually disordered. Its gap and band edges may differ from a random one's by a few tenths of an eV.", "Ga₂AsP is a small ordered cell, which stands for a crystal whose mixed atoms are usually disordered. Its gap and band edges may differ from a random one's by a few tenths of an eV.", "Nothing tests how far the two crystals would react in time, or whether this interface could be grown. Other faces, endings or oxygen contents can give very different values."], "substrate": {"formula": "ScAl3N4", "space_group": "Cm", "lattice_lengths_A": [11.554, 3.202, 5.592], "face": "(010)", "cells_in_the_ending": 1, "outer_planes_before_relaxing": "ScAl₃N₄, ScAl₃N₄ at 1.6 Å", "on_the_relaxed_bare_face": "each element's outermost atom lies at a depth of 0.0 Å for Sc, 0.1 Å for N and 0.4 Å for Al", "hse06_gap_eV": 5.04, "r2scan_rvv10_gap_without_spin_orbit_coupling_eV": 4.23, "spin_orbit_coupling_included": false, "bare_ionisation_energy_eV": 6.02, "bare_electron_affinity_eV": 0.98}, "film": {"formula": "Ga2AsP", "space_group": "P-4m2", "lattice_lengths_A": [3.912, 3.912, 5.561], "face": "(100)", "cells_in_the_ending": 1, "outer_planes_before_relaxing": "GaP, GaAs at 2.0 Å", "on_the_relaxed_bare_face": "each element's outermost atom lies at a depth of 0.0 Å for P, 0.5 Å for Ga and 2.1 Å for As", "note": "The lattice lengths are the unstrained crystal's, and the bare levels the strained film's.", "hse06_gap_eV": 1.76, "r2scan_rvv10_gap_without_spin_orbit_coupling_eV": 1.45, "spin_orbit_coupling_included": true, "bare_ionisation_energy_eV": 5.44, "bare_electron_affinity_eV": 3.68}, "fit": "5 cells of Ga₂AsP(100) on 2 of ScAl₃N₄(010), with [001] along [001], in 113.1 Å² and 312 atoms; the film is strained by +3.4% and +0.5% in the plane and −0.6% along its normal", "values": {"valence_offset_eV": 1.97, "conduction_offset_eV": -1.31, "work_of_separation_J_per_m2": 1.28, "shortest_distance_across_A": 1.78, "interface_dipole_eV": 1.39, "alignment": "straddling (type I), with the lower conduction edge in Ga₂AsP and the higher valence edge in Ga₂AsP"}, "standard_errors": {}, "definitions": {"valence_offset_eV": "The film's valence edge less the substrate's.", "conduction_offset_eV": "The film's conduction edge less the substrate's.", "work_of_separation_J_per_m2": "The energy to part the interface into two relaxed slabs, with the film still strained.", "shortest_distance_across_A": "The shortest distance between an atom of the substrate and one of the film.", "interface_dipole_eV": "How far joining raises the film's levels against the substrate's, from where a common vacuum level puts them."}, "search": ["the learned potential PET-MAD, with D3's dispersion, relaxed 64 placings of 2 pairs of endings, and has a work of separation of 1.28 J/m² for this one", "ScAl₃N₄ ends, before relaxing and in one cell of its face, in ScAl₃N₄, ScAl₃N₄ at 1.6 Å", "Ga₂AsP ends, before relaxing and in one cell of its face, in GaP, GaAs at 2.0 Å", "ScAl₃N₄'s indices are on its ordered cell's axes, and its (010) is the (11-20) face of its parent wurtzite", "Ga₂AsP's indices are on its ordered cell's axes, and its (100) is the (110) face of its parent zincblende"], "other_endings": ["in the same DFT with Ga₂AsP ending in GaAs, GaP at 2.0 Å, which ranks 0.29 J/m² behind: valence offset +1.57 eV, conduction offset −1.71 eV, dipole +0.99 eV and work of separation 0.99 J/m², with a bare ionisation energy of 5.44 eV for Ga₂AsP and Ga–N nearest across (its joined cell's furthest atom, of Ga, moved 0.75 Å)"], "bonding": "shortest distance across 1.78 Å (P–N, the film's atom first); contacts within 1.17 times their covalent radii and 0.7 Å of both atoms' shortest: P–N 0.9 per nm² at 1.78 Å, Ga–N 3.5 per nm² at 1.92–1.99 Å, Ga–Al 0.9 per nm² at 2.38 Å, P–Al 1.8 per nm² at 2.47–2.52 Å, P–Sc 1.8 per nm² at 2.54–2.70 Å", "structure": {"cell_A": [[5.592, 0.0, 0.0], [0.001, 20.222, 0.0], [0.0, 0.0, 56.0]], "symbols": "Sc Al Al Al N N N N Sc Al Al Al N N N N Sc Al Al Al N N N N Sc Al Al Al N N N N Sc Al Al Al N N N N Sc Al Al Al N N N N Sc Al Al Al N N N N Sc Al Al Al N N N N Sc Al Al Al N N N N Sc Al Al Al N N N N Sc Al Al Al N N N N Sc Al Al Al N N N N Sc Al Al Al N N N N Sc Al Al Al N N N N Sc Al Al Al N N N N Sc Al Al Al N N N N Sc Al Al Al N N N N Sc Al Al Al N N N N Sc Al Al Al N N N N Sc Al Al Al N N N N Sc Al Al Al N N N N Sc Al Al Al N N N N Sc Al Al Al N N N N Sc Al Al Al N N N N Ga As Ga P Ga As Ga P Ga As Ga P Ga As Ga P Ga As Ga P Ga As Ga P Ga As Ga P Ga As Ga P Ga As Ga P Ga As Ga P Ga As Ga P Ga As Ga P Ga As Ga P Ga As Ga P Ga As Ga P Ga As Ga P Ga As Ga P Ga As Ga P Ga As Ga P Ga As Ga P Ga As Ga P Ga As Ga P Ga As Ga P Ga As Ga P Ga As Ga P Ga As Ga P Ga As Ga P Ga As Ga P Ga As Ga P Ga As Ga P", "substrate_atoms": 192, "positions_from_the_learned_potential_A": [[2.72, 4.99, 7.39], [4.48, 2.71, 7.97], [3.01, 0.13, 7.84], [4.41, 7.66, 7.88], [4.64, 4.47, 7.67], [2.86, 1.93, 7.76], [4.55, 9.41, 7.47], [2.78, 6.93, 7.75], [0.03, 10.06, 9.07], [1.87, 7.6, 9.21], [5.57, 5.1, 9.16], [1.83, 2.55, 9.21], [2.0, 9.51, 9.2], [0.0, 7.06, 9.22], [1.73, 4.41, 9.08], [0.01, 2.03, 9.26], [2.77, 5.04, 10.74], [4.69, 2.62, 10.85], [2.84, 0.04, 10.81], [4.64, 7.6, 10.84], [4.78, 4.52, 10.81], [2.82, 2.01, 10.82], [4.58, 9.48, 10.74], [2.78, 7.12, 10.83], [0.0, 10.11, 12.4], [1.91, 7.68, 12.4], [0.04, 5.11, 12.4], [1.86, 2.54, 12.4], [2.0, 9.58, 12.4], [0.04, 7.07, 12.4], [1.76, 4.41, 12.4], [0.0, 2.08, 12.4], [2.8, 5.05, 14.0], [4.7, 2.63, 14.0], [2.83, 0.05, 14.0], [4.66, 7.6, 14.0], [4.79, 4.53, 14.0], [2.84, 2.01, 14.0], [4.55, 9.47, 14.0], [2.8, 7.13, 14.0], [0.0, 10.11, 15.6], [1.91, 7.68, 15.6], [0.04, 5.11, 15.6], [1.86, 2.54, 15.6], [2.0, 9.58, 15.6], [0.04, 7.07, 15.6], [1.76, 4.41, 15.6], [0.0, 2.08, 15.6], [2.8, 5.05, 17.2], [4.7, 2.63, 17.2], [2.83, 0.05, 17.2], [4.66, 7.6, 17.2], [4.79, 4.53, 17.2], [2.84, 2.01, 17.2], [4.55, 9.47, 17.2], [2.8, 7.13, 17.2], [0.0, 10.11, 18.8], [1.91, 7.68, 18.8], [0.04, 5.11, 18.8], [1.86, 2.54, 18.8], [2.0, 9.58, 18.8], [0.04, 7.07, 18.8], [1.76, 4.41, 18.8], [0.0, 2.08, 18.8], [2.81, 5.05, 20.4], [4.71, 2.63, 20.36], [2.85, 0.05, 20.41], [4.66, 7.61, 20.36], [4.79, 4.54, 20.39], [2.84, 2.02, 20.39], [4.56, 9.48, 20.43], [2.81, 7.13, 20.37], [5.56, 10.05, 22.07], [1.92, 7.66, 21.93], [0.06, 5.11, 21.97], [1.88, 2.56, 21.97], [1.97, 9.56, 21.98], [0.06, 7.08, 21.93], [1.8, 4.43, 22.05], [0.03, 2.11, 21.91], [2.82, 5.06, 23.67], [4.76, 2.63, 23.52], [2.92, 0.07, 23.66], [4.72, 7.55, 23.53], [4.82, 4.56, 23.59], [2.91, 2.04, 23.55], [4.5, 9.44, 23.71], [2.88, 7.12, 23.5], [5.34, 9.59, 25.51], [1.94, 7.72, 24.99], [0.06, 5.22, 25.14], [1.83, 2.63, 25.07], [1.81, 9.61, 25.14], [0.23, 7.08, 24.99], [1.77, 4.56, 25.41], [0.21, 1.92, 24.83], [2.72, 15.1, 7.39], [4.48, 12.82, 7.97], [3.01, 10.24, 7.84], [4.41, 17.77, 7.88], [4.64, 14.58, 7.67], [2.86, 12.04, 7.76], [4.55, 19.52, 7.47], [2.78, 17.04, 7.75], [0.03, 20.17, 9.07], [1.87, 17.71, 9.21], [5.57, 15.21, 9.16], [1.83, 12.66, 9.21], [2.01, 19.63, 9.2], [0.0, 17.17, 9.22], [1.73, 14.52, 9.08], [0.01, 12.14, 9.26], [2.77, 15.15, 10.74], [4.69, 12.73, 10.85], [2.84, 10.15, 10.81], [4.64, 17.71, 10.84], [4.78, 14.63, 10.81], [2.82, 12.12, 10.82], [4.58, 19.59, 10.74], [2.78, 17.23, 10.83], [0.0, 20.22, 12.4], [1.91, 17.79, 12.4], [0.04, 15.22, 12.4], [1.86, 12.66, 12.4], [2.0, 19.69, 12.4], [0.04, 17.18, 12.4], [1.76, 14.53, 12.4], [0.0, 12.19, 12.4], [2.8, 15.17, 14.0], [4.7, 12.74, 14.0], [2.83, 10.16, 14.0], [4.66, 17.71, 14.0], [4.79, 14.64, 14.0], [2.84, 12.12, 14.0], [4.55, 19.58, 14.0], [2.8, 17.25, 14.0], [0.0, 20.22, 15.6], [1.91, 17.79, 15.6], [0.04, 15.22, 15.6], [1.86, 12.66, 15.6], [2.0, 19.69, 15.6], [0.04, 17.18, 15.6], [1.76, 14.53, 15.6], [0.0, 12.19, 15.6], [2.8, 15.17, 17.2], [4.7, 12.74, 17.2], [2.83, 10.16, 17.2], [4.66, 17.71, 17.2], [4.79, 14.64, 17.2], [2.84, 12.12, 17.2], [4.55, 19.58, 17.2], [2.8, 17.25, 17.2], [0.0, 20.22, 18.8], [1.91, 17.79, 18.8], [0.04, 15.22, 18.8], [1.86, 12.66, 18.8], [2.0, 19.69, 18.8], [0.04, 17.18, 18.8], [1.76, 14.53, 18.8], [0.0, 12.19, 18.8], [2.77, 15.14, 20.45], [4.66, 12.71, 20.39], [2.82, 10.15, 20.39], [4.67, 17.72, 20.36], [4.77, 14.61, 20.41], [2.79, 12.12, 20.42], [4.58, 19.59, 20.44], [2.83, 17.22, 20.34], [0.03, 0.05, 22.05], [1.93, 17.76, 21.88], [5.57, 15.18, 22.02], [1.76, 12.63, 21.98], [2.03, 19.68, 22.05], [0.08, 17.14, 21.88], [1.71, 14.49, 22.1], [5.5, 12.13, 22.05], [2.67, 15.09, 23.77], [4.5, 12.62, 23.59], [2.76, 10.11, 23.58], [4.74, 17.7, 23.47], [4.66, 14.5, 23.64], [2.64, 12.05, 23.62], [4.62, 19.55, 23.7], [2.95, 17.12, 23.38], [0.1, 0.03, 25.31], [1.85, 17.76, 24.66], [5.51, 15.28, 25.13], [1.47, 12.47, 25.03], [2.08, 19.45, 25.25], [0.29, 16.99, 24.75], [1.49, 14.26, 25.41], [5.26, 11.89, 25.28], [0.24, 4.0, 47.9], [1.4, 6.02, 48.61], [2.71, 6.02, 46.52], [4.03, 4.0, 46.39], [5.44, 4.0, 44.45], [1.28, 6.02, 44.49], [2.71, 6.02, 42.53], [4.04, 4.0, 42.53], [5.42, 4.02, 40.58], [1.25, 6.04, 40.58], [2.71, 6.02, 38.64], [4.04, 4.0, 38.64], [5.42, 4.02, 36.69], [1.25, 6.04, 36.69], [2.71, 6.02, 34.75], [4.04, 4.0, 34.75], [5.42, 4.02, 32.81], [1.25, 6.04, 32.81], [2.72, 6.08, 30.86], [4.04, 4.05, 30.93], [5.52, 4.01, 29.1], [1.24, 6.05, 28.93], [2.54, 5.32, 27.01], [4.45, 4.08, 27.06], [0.24, 20.18, 47.9], [1.4, 1.98, 48.61], [2.71, 1.97, 46.52], [4.03, 20.17, 46.39], [5.44, 20.18, 44.45], [1.28, 1.98, 44.49], [2.71, 1.97, 42.53], [4.04, 20.18, 42.53], [5.42, 20.2, 40.58], [1.25, 2.0, 40.58], [2.71, 1.97, 38.64], [4.04, 20.18, 38.64], [5.42, 20.2, 36.69], [1.25, 2.0, 36.69], [2.71, 1.97, 34.75], [4.04, 20.18, 34.75], [5.42, 20.2, 32.81], [1.25, 2.0, 32.81], [2.78, 2.02, 30.93], [4.05, 20.19, 30.97], [0.05, 0.03, 29.25], [1.4, 2.06, 28.99], [3.07, 2.06, 27.08], [4.3, 0.16, 27.44], [0.24, 16.13, 47.9], [1.4, 18.15, 48.61], [2.71, 18.15, 46.52], [4.03, 16.13, 46.39], [5.44, 16.13, 44.45], [1.28, 18.15, 44.49], [2.71, 18.15, 42.53], [4.04, 16.14, 42.53], [5.42, 16.16, 40.58], [1.25, 18.17, 40.58], [2.71, 18.15, 38.64], [4.04, 16.14, 38.64], [5.42, 16.16, 36.69], [1.25, 18.17, 36.69], [2.71, 18.15, 34.75], [4.04, 16.14, 34.75], [5.42, 16.16, 32.81], [1.25, 18.17, 32.81], [2.73, 18.14, 30.85], [4.05, 16.13, 30.84], [5.33, 16.17, 28.81], [1.29, 18.17, 28.86], [2.75, 18.83, 26.99], [3.97, 16.15, 26.85], [0.24, 12.09, 47.9], [1.4, 14.11, 48.61], [2.71, 14.11, 46.52], [4.03, 12.09, 46.39], [5.44, 12.09, 44.45], [1.28, 14.11, 44.49], [2.71, 14.11, 42.53], [4.04, 12.09, 42.53], [5.42, 12.11, 40.58], [1.25, 14.13, 40.58], [2.71, 14.11, 38.64], [4.04, 12.09, 38.64], [5.42, 12.11, 36.69], [1.25, 14.13, 36.69], [2.71, 14.11, 34.75], [4.04, 12.09, 34.75], [5.42, 12.11, 32.81], [1.25, 14.13, 32.81], [2.67, 14.13, 30.84], [3.98, 12.1, 30.79], [5.28, 12.11, 28.8], [1.13, 14.1, 28.92], [2.54, 14.38, 27.01], [4.1, 12.09, 26.63], [0.24, 8.04, 47.9], [1.4, 10.07, 48.61], [2.71, 10.06, 46.52], [4.03, 8.04, 46.39], [5.44, 8.04, 44.45], [1.28, 10.07, 44.49], [2.71, 10.06, 42.53], [4.04, 8.05, 42.53], [5.42, 8.07, 40.58], [1.25, 10.09, 40.58], [2.71, 10.06, 38.64], [4.04, 8.05, 38.64], [5.42, 8.07, 36.69], [1.25, 10.09, 36.69], [2.71, 10.06, 34.75], [4.04, 8.05, 34.75], [5.42, 8.07, 32.81], [1.25, 10.09, 32.81], [2.63, 10.07, 30.78], [4.03, 8.09, 30.84], [5.25, 7.96, 28.79], [1.07, 10.09, 28.78], [2.62, 9.98, 26.9], [3.72, 7.96, 26.97]], "relaxed_positions_A": [[2.72, 4.99, 7.39], [4.48, 2.71, 7.97], [3.01, 0.13, 7.84], [4.41, 7.66, 7.88], [4.64, 4.47, 7.67], [2.86, 1.93, 7.76], [4.55, 9.41, 7.47], [2.78, 6.93, 7.75], [0.03, 10.06, 9.07], [1.87, 7.6, 9.21], [5.57, 5.1, 9.16], [1.83, 2.55, 9.21], [2.0, 9.51, 9.2], [0.0, 7.06, 9.22], [1.73, 4.41, 9.08], [0.01, 2.03, 9.26], [2.77, 5.04, 10.74], [4.69, 2.62, 10.85], [2.84, 0.04, 10.81], [4.64, 7.6, 10.84], [4.78, 4.52, 10.81], [2.82, 2.01, 10.82], [4.58, 9.48, 10.74], [2.78, 7.12, 10.83], [0.0, 10.11, 12.4], [1.91, 7.68, 12.4], [0.04, 5.11, 12.4], [1.86, 2.54, 12.4], [2.0, 9.58, 12.4], [0.04, 7.07, 12.4], [1.76, 4.41, 12.4], [0.0, 2.08, 12.4], [2.8, 5.05, 14.0], [4.7, 2.63, 14.0], [2.83, 0.05, 14.0], [4.66, 7.6, 14.0], [4.79, 4.53, 14.0], [2.84, 2.01, 14.0], [4.55, 9.47, 14.0], [2.8, 7.13, 14.0], [0.0, 10.11, 15.6], [1.91, 7.68, 15.6], [0.04, 5.11, 15.6], [1.86, 2.54, 15.6], [2.0, 9.58, 15.6], [0.04, 7.07, 15.6], [1.76, 4.41, 15.6], [0.0, 2.08, 15.6], [2.8, 5.05, 17.2], [4.7, 2.63, 17.2], [2.83, 0.05, 17.2], [4.66, 7.6, 17.2], [4.79, 4.53, 17.2], [2.84, 2.01, 17.2], [4.55, 9.47, 17.2], [2.8, 7.13, 17.2], [0.0, 10.11, 18.8], [1.91, 7.68, 18.8], [0.04, 5.11, 18.8], [1.86, 2.54, 18.8], [2.0, 9.58, 18.8], [0.04, 7.07, 18.8], [1.76, 4.41, 18.8], [0.0, 2.08, 18.8], [2.8, 5.04, 20.41], [4.71, 2.63, 20.36], [2.85, 0.06, 20.42], [4.66, 7.6, 20.37], [4.79, 4.54, 20.39], [2.84, 2.03, 20.38], [4.56, 9.49, 20.43], [2.82, 7.12, 20.37], [5.56, 10.02, 22.1], [1.92, 7.64, 21.95], [0.05, 5.11, 21.99], [1.88, 2.56, 21.97], [1.98, 9.55, 21.99], [0.06, 7.09, 21.94], [1.79, 4.44, 22.06], [0.03, 2.11, 21.89], [2.81, 5.02, 23.7], [4.75, 2.63, 23.52], [2.92, 0.07, 23.67], [4.71, 7.54, 23.55], [4.82, 4.55, 23.59], [2.91, 2.04, 23.52], [4.49, 9.43, 23.73], [2.88, 7.09, 23.52], [5.32, 9.56, 25.54], [1.94, 7.7, 25.0], [0.04, 5.21, 25.17], [1.83, 2.58, 25.08], [1.8, 9.6, 25.15], [0.23, 7.08, 24.99], [1.75, 4.53, 25.42], [0.2, 1.87, 24.79], [2.72, 15.1, 7.39], [4.48, 12.82, 7.97], [3.01, 10.24, 7.84], [4.41, 17.77, 7.88], [4.64, 14.58, 7.67], [2.86, 12.04, 7.76], [4.55, 19.52, 7.47], [2.78, 17.04, 7.75], [0.03, 20.17, 9.07], [1.87, 17.71, 9.21], [5.57, 15.21, 9.16], [1.83, 12.66, 9.21], [2.01, 19.63, 9.2], [0.0, 17.17, 9.22], [1.73, 14.52, 9.08], [0.01, 12.14, 9.26], [2.77, 15.15, 10.74], [4.69, 12.73, 10.85], [2.84, 10.15, 10.81], [4.64, 17.71, 10.84], [4.78, 14.63, 10.81], [2.82, 12.12, 10.82], [4.58, 19.59, 10.74], [2.78, 17.23, 10.83], [0.0, 20.22, 12.4], [1.91, 17.79, 12.4], [0.04, 15.22, 12.4], [1.86, 12.66, 12.4], [2.0, 19.69, 12.4], [0.04, 17.18, 12.4], [1.76, 14.53, 12.4], [0.0, 12.19, 12.4], [2.8, 15.17, 14.0], [4.7, 12.74, 14.0], [2.83, 10.16, 14.0], [4.66, 17.71, 14.0], [4.79, 14.64, 14.0], [2.84, 12.12, 14.0], [4.55, 19.58, 14.0], [2.8, 17.25, 14.0], [0.0, 20.22, 15.6], [1.91, 17.79, 15.6], [0.04, 15.22, 15.6], [1.86, 12.66, 15.6], [2.0, 19.69, 15.6], [0.04, 17.18, 15.6], [1.76, 14.53, 15.6], [0.0, 12.19, 15.6], [2.8, 15.17, 17.2], [4.7, 12.74, 17.2], [2.83, 10.16, 17.2], [4.66, 17.71, 17.2], [4.79, 14.64, 17.2], [2.84, 12.12, 17.2], [4.55, 19.58, 17.2], [2.8, 17.25, 17.2], [0.0, 20.22, 18.8], [1.91, 17.79, 18.8], [0.04, 15.22, 18.8], [1.86, 12.66, 18.8], [2.0, 19.69, 18.8], [0.04, 17.18, 18.8], [1.76, 14.53, 18.8], [0.0, 12.19, 18.8], [2.76, 15.13, 20.47], [4.66, 12.7, 20.41], [2.82, 10.15, 20.4], [4.67, 17.72, 20.37], [4.76, 14.6, 20.41], [2.78, 12.12, 20.43], [4.59, 19.6, 20.45], [2.83, 17.21, 20.33], [0.04, 0.04, 22.08], [1.94, 17.76, 21.89], [5.56, 15.19, 22.04], [1.75, 12.62, 22.0], [2.03, 19.67, 22.05], [0.08, 17.13, 21.87], [1.71, 14.48, 22.12], [5.49, 12.11, 22.05], [2.65, 15.08, 23.81], [4.49, 12.61, 23.61], [2.76, 10.11, 23.6], [4.76, 17.68, 23.47], [4.64, 14.48, 23.64], [2.63, 12.04, 23.63], [4.63, 19.53, 23.7], [2.97, 17.1, 23.37], [0.1, 0.01, 25.33], [1.89, 17.74, 24.69], [5.5, 15.27, 25.16], [1.46, 12.44, 25.07], [2.08, 19.44, 25.24], [0.33, 16.95, 24.72], [1.46, 14.23, 25.44], [5.24, 11.86, 25.3], [0.24, 4.02, 47.93], [1.4, 6.04, 48.64], [2.71, 6.04, 46.54], [4.04, 4.02, 46.41], [5.45, 4.02, 44.47], [1.28, 6.04, 44.52], [2.72, 6.04, 42.55], [4.05, 4.02, 42.55], [5.43, 4.04, 40.61], [1.25, 6.06, 40.61], [2.72, 6.04, 38.67], [4.05, 4.02, 38.66], [5.43, 4.04, 36.72], [1.25, 6.06, 36.72], [2.72, 6.04, 34.78], [4.05, 4.02, 34.78], [5.43, 4.04, 32.83], [1.25, 6.06, 32.83], [2.74, 6.1, 30.88], [4.04, 4.06, 30.95], [5.52, 4.02, 29.14], [1.25, 6.05, 28.95], [2.51, 5.24, 27.05], [4.46, 4.09, 27.09], [0.24, 20.19, 47.93], [1.4, 2.0, 48.64], [2.71, 1.99, 46.54], [4.04, 20.19, 46.41], [5.45, 20.2, 44.47], [1.28, 2.0, 44.52], [2.72, 1.99, 42.55], [4.05, 20.2, 42.55], [5.43, 20.22, 40.61], [1.25, 2.02, 40.61], [2.72, 1.99, 38.67], [4.05, 20.2, 38.66], [5.43, 20.22, 36.72], [1.25, 2.02, 36.72], [2.72, 1.99, 34.78], [4.05, 20.2, 34.78], [5.43, 20.22, 32.83], [1.25, 2.02, 32.83], [2.78, 2.03, 30.94], [4.05, 20.2, 30.99], [0.07, 0.05, 29.29], [1.42, 2.08, 28.99], [3.08, 2.05, 27.03], [4.32, 0.15, 27.46], [0.24, 16.15, 47.93], [1.4, 18.17, 48.64], [2.72, 18.17, 46.54], [4.04, 16.15, 46.41], [5.45, 16.15, 44.47], [1.29, 18.17, 44.52], [2.72, 18.17, 42.55], [4.05, 16.15, 42.55], [5.43, 16.18, 40.61], [1.25, 18.19, 40.61], [2.72, 18.17, 38.67], [4.05, 16.15, 38.66], [5.43, 16.18, 36.72], [1.25, 18.19, 36.72], [2.72, 18.17, 34.78], [4.05, 16.15, 34.78], [5.43, 16.18, 32.83], [1.25, 18.19, 32.83], [2.75, 18.15, 30.87], [4.06, 16.14, 30.86], [5.34, 16.19, 28.83], [1.29, 18.18, 28.89], [2.74, 18.85, 27.01], [3.95, 16.15, 26.86], [0.24, 12.11, 47.93], [1.4, 14.13, 48.64], [2.71, 14.13, 46.54], [4.04, 12.1, 46.41], [5.45, 12.11, 44.47], [1.29, 14.13, 44.52], [2.72, 14.13, 42.55], [4.05, 12.11, 42.55], [5.43, 12.13, 40.61], [1.25, 14.15, 40.61], [2.72, 14.13, 38.67], [4.05, 12.11, 38.66], [5.43, 12.13, 36.72], [1.25, 14.15, 36.72], [2.72, 14.13, 34.78], [4.05, 12.11, 34.78], [5.43, 12.13, 32.83], [1.25, 14.15, 32.83], [2.69, 14.15, 30.86], [3.98, 12.11, 30.83], [5.27, 12.12, 28.83], [1.14, 14.1, 28.95], [2.54, 14.35, 27.02], [4.09, 12.09, 26.64], [0.24, 8.06, 47.93], [1.4, 10.08, 48.64], [2.71, 10.08, 46.54], [4.04, 8.06, 46.41], [5.45, 8.06, 44.47], [1.29, 10.08, 44.52], [2.72, 10.08, 42.55], [4.05, 8.07, 42.55], [5.43, 8.09, 40.61], [1.25, 10.11, 40.61], [2.72, 10.08, 38.67], [4.05, 8.07, 38.66], [5.43, 8.09, 36.72], [1.25, 10.11, 36.72], [2.72, 10.08, 34.78], [4.05, 8.07, 34.78], [5.43, 8.09, 32.83], [1.25, 10.11, 32.83], [2.65, 10.08, 30.81], [4.05, 8.11, 30.87], [5.25, 7.97, 28.81], [1.08, 10.11, 28.8], [2.63, 10.0, 26.91], [3.7, 7.97, 27.0]], "largest_force_eV_per_A": 0.054}, "run_times": ["structure search with the learned potential PET-MAD and D3 (312 atoms): 660 s on 16 vCPUs (AMD EPYC).", "r²SCAN+rVV10 potentials and edges of a bulk crystal in our DFT code, 2 runs (4 to 8 atoms): 4 to 7 s each on 16 vCPUs (AMD EPYC, Intel Xeon).", "HSE06 band edges of a bulk crystal in our DFT code, 2 runs (4 to 8 atoms): 6 to 8 s each on 16 vCPUs (AMD EPYC).", "r²SCAN+rVV10 relaxation of a slab in our DFT code, 2 runs (312 atoms): 1,124 to 1,369 s each on 60 vCPUs (Intel Xeon).", "r²SCAN+rVV10 single point of a slab in our DFT code, 2 runs (312 atoms): 290 to 378 s each on 60 vCPUs (Intel Xeon).", "r²SCAN+rVV10 relaxation of a slab in our DFT code, 3 runs (120 to 192 atoms): 186 to 374 s each on 16 vCPUs (AMD EPYC, Intel Xeon).", "r²SCAN+rVV10 single point of a slab in our DFT code, 3 runs (120 to 192 atoms): 58 to 160 s each on 16 vCPUs (AMD EPYC, Intel Xeon)."]}